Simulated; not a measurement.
{"formula": "V3WMo8", "space_group": "Immm", "property": "plasma frequency and Fermi velocity", "method": {"name": "r²SCAN", "program": "The DFT code and BoltzTraP2 26.3.1", "known_error": "In our tests on 28 metals, its plasma frequencies missed the measured ones by 13% in the median and were mostly too high, most of all in the magnets Fe and FeSn, at 1.7 and 2.6 times the measured."}, "notes": ["The sums over the Fermi surface are at 300 K, without spin–orbit coupling. The plasma frequency is Drude's, unscreened. All electrons are taken to have one mean free path λ, which isn't calculated. Correlations that make electrons heavier are left out."], "caution": "Some of these results are doubtful; see the notes after them.", "structure": {"cell": {"a": 4.397, "b": 8.799, "c": 9.321}, "sites": [["V", "2a", 0, 0, 0], ["V", "4h", 0, 0.2519, 0.5], ["W", "2d", 0.5, 0, 0.5], ["Mo", "4i", 0, 0, 0.3327], ["Mo", "4j", 0.5, 0, 0.164], ["Mo", "8l", 0, 0.2488, 0.1662]], "relaxed_in": "r²SCAN", "starting_structure": "a guess, made by putting other elements into another crystal's structure, and relaxing or resizing it with learned potentials"}, "values": {"plasma_frequency_eV": 6.75, "rms_fermi_velocity_1e5_m_per_s": 7.23, "resistivity_times_mean_free_path_1e-16_ohm_m2": 8.39, "lowest_plasma_frequency_eV": 6.64, "highest_plasma_frequency_eV": 6.83, "resistivity_times_mean_free_path_along_best_axis_1e-16_ohm_m2": 8.22, "resistivity_times_mean_free_path_along_worst_axis_1e-16_ohm_m2": 8.58}, "ground_state": {"method": "r²SCAN", "program": "dft", "energy_above_hull_meV_per_atom": 0, "magnetic_order": "none"}, "notes_on_the_results": {"notes": ["The plasma frequency is 6.83 eV along a, 6.79 along b and 6.64 along c, with a root mean square of 6.75. On their own k-mesh, these sums have 0.50 states per eV and atom at the Fermi level.", "The resistivity times λ is 8.22 × 10⁻¹⁶ Ω m² along a, 8.38 along c and 8.58 along b, with a harmonic mean of 8.39.", "A check of the slopes at some points suggests that the interpolation makes the plasma frequency about 4% too low."]}, "run_times": {"this_property": ["r²SCAN single point with band energies, 23 runs (12 atoms, 288 k-points): from 11 s (bands at 78 k-points) to 50 s (bands at 968 k-points) on 16 vCPUs (AMD EPYC), summing to 13 min.", "BoltzTraP2, band interpolation and Boltzmann transport, 4 runs (12 atoms, 9 bands): from 7 s (78 irreducible k-points) to 18 s (1,319 irreducible k-points) on 4 vCPUs (AMD EPYC), summing to 49 s.", "BoltzTraP2, band interpolation and Boltzmann transport, 2 runs (12 atoms, 9 bands): 2.3 min (3,872 irreducible k-points) and 7.7 min (9,708 irreducible k-points) on 32 vCPUs (AMD EPYC).", "Together these used 8.8 vCPU-hours."]}}